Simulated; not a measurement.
{"property": "nucleation of a metal on a surface: a small cluster, flat against heaped", "metal": "Pt", "atoms": 5, "substrate": "Al(111)", "series": ["Pt clusters on Al(111), by the number of atoms", "Clusters of 5 atoms on Al(111), by the metal", "Clusters of 5 Pt atoms, by the substrate"], "slab": "The slab was cut from the bulk crystal, and its lowest 32 atoms are held. Its cell has 64 atoms.", "method": "Plane-wave PAW DFT, with a dipole correction, a 3×3 k-mesh and 0.15 eV of Gaussian smearing, from which the energies are extrapolated to none. r²SCAN+rVV10 (cutoff 570 eV) chose the structures. RPBE (420 eV) and PBEsol (420 eV) relaxed those again wherever they give a value, with no wider search. Each of these has its own lattice constant. In the DFT code each final energy had a search for lower electronic states with collinear spins, which doesn't try every magnetic order. There is no spin–orbit, zero-point or thermal term, and no vibrations were calculated. The free atom is in each method's lowest state, which needn't be the real atom's.", "search": "The learned potentials PET-MAD-S v1.6.0 and PET-OMat-S v1.0.0 (with D3) relaxed 240 random, grown and altered starts, and any that split or came within 4.3 Å of its periodic image was dropped. r²SCAN+rVV10 at 450 eV on a 2×2 k-mesh shifted off Γ began to relax 18 of their low structures, and went on with 10, of which 6 had the full settings. A potential also chose some of the relaxations' steps, but every structure here ends on DFT's own forces (at most 0.06 eV/Å, or 0.08 in the other relaxed methods).", "definitions": "A cluster is heaped if an atom sits on top of others, or stands over 1.2 Å above one and clearly further from the slab, so an upright one counts. Any other is called flat, and can be tilted, puckered or even three-dimensional. Either may be a saddle. One under which a bond of the slab has parted counts apart, as reacted. Reactions, alloying and defects weren't searched for. But for their difference, the energies are of the lower of flat and heaped, and a positive binding is a gain.", "known_errors": "This method missed our own marks against measurements. In r²SCAN+rVV10, dimers' binding on metals had a median error of 47% (0.09 eV; always guessing the measured median gives 34%), too strong in 6 of 14, with the right sign in 10 of 11 changes over 0.1 eV. Lone atoms' binding, nearly all on metals, had a median error of 26% (0.53 eV; always guessing the measured median gives 15%), too strong in 21 of 26, with the right sign in 48 of 62 changes over 0.1 eV. Whether the flat cluster of six is the lower gave the observed wetting in 50 of 59 pairs, and wrongly said 'wets' in 9 and 'does not wet' in 0, while guessing that metals alone are wetted gets 50. No nitride, silica or passivated face was among these. A search of twice the effort from another seed, on 25 random pairs of this sort, ended over 0.1 eV lower for 8 of 129 structures and as much higher for 1 (by at most 1.2 eV, or 11% of that one's binding against free atoms). It found 6 forms that the first hadn't, and missed 3. With a denser mesh (and a metal one layer thicker) or a wider sheet, the binding per atom of 12 clusters of four against free atoms moved by at most 0.09 eV (2%). Heaped less flat moved by at most 0.11 eV (10% of its mean size), but for one case whose new search missed the lowest heap, by 2.0 eV.", "doubts": ["Some of these results are doubtful; see the notes after them."], "energies_eV": {"heaped less flat, for the whole cluster (positive if flat is lower)": {"r²SCAN+rVV10": 1.6, "RPBE": 1.53, "PBEsol": 1.7}, "binding per atom, against lone adatoms": {"r²SCAN+rVV10": 0.14, "RPBE": 0.0, "PBEsol": 0.19}, "binding of the last atom, against a lone adatom": {"r²SCAN+rVV10": 0.26}, "energy per atom over the bulk metal": {"r²SCAN+rVV10": -0.45, "RPBE": -0.81, "PBEsol": -0.5}, "binding per atom, against free atoms": {"r²SCAN+rVV10": 6.56, "RPBE": 5.64, "PBEsol": 6.92}, "binding against two clusters, of 3 and 2 atoms": {"r²SCAN+rVV10": 0.1, "RPBE": -0.21, "PBEsol": 0.06}}, "agreement_on_the_sign": {"heaped less flat, for the whole cluster (positive if flat is lower)": "all 3 methods agree", "binding per atom, against lone adatoms": "too close to tell, as a value is within 0.04 eV of zero"}, "reacted_over_the_lowest_intact_in_r²SCAN+rVV10_eV": -3.23, "structures_in_r²SCAN+rVV10": {"surface_cell_ang": [[11.28, 0.0], [5.64, 9.77]], "flat": {"shape": "planar", "raised_atoms": 0, "distances_between_neighbours_ang": [2.71, 2.76, 2.82, 2.82, 2.86, 2.9], "each_atom's_nearest_in_the_slab_ang": ["Al 2.43, Al 2.48, Al 2.52", "Al 2.36, Al 2.36, Al 2.53, Al 2.62", "Al 2.34, Al 2.37, Al 2.40", "Al 2.36, Al 2.37, Al 2.51", "Al 2.37, Al 2.39, Al 2.43, Al 2.64"], "heights_over_the_clean_slab's_highest_atom_but_H_ang": [1.83, 1.58, 1.69, 1.54, 1.54], "largest_move_of_a_slab_atom_but_H_ang": 0.78, "atoms'_Hirshfeld_moments_muB": [0.0, 0.0, 0.0, 0.0, 0.0], "moment_of_the_cell_muB": 0.0, "work_function_eV": 4.63, "binding_within_the_cluster_lifted_off_and_frozen_eV": 11.11, "binding_of_that_frozen_cluster_to_the_slab_eV": 21.69, "distance_to_its_periodic_image_ang": 6.0, "atoms_from_its_middle_ang": ["Pt -0.18 0.53 0.19", "Pt 2.62 0.75 -0.06", "Pt -1.60 -1.89 0.06", "Pt 1.29 -1.78 -0.09", "Pt -2.14 2.39 -0.10"], "nearest_slab_atoms_ang": ["Al -0.33 -2.93 -1.62", "Al 3.67 -0.83 -1.46", "Al 2.28 2.32 -1.79", "Al 0.95 -0.21 -1.83", "Al -3.94 2.00 -1.57", "Al 2.41 -3.20 -1.63", "Al -2.19 0.01 -1.23", "Al -0.34 2.18 -1.65", "Al -3.34 -2.78 -1.34", "Al -1.93 4.34 -1.52", "Al 4.73 1.78 -1.01"]}, "heaped": {"shape": "three-dimensional", "raised_atoms": 1, "distances_between_neighbours_ang": [2.67, 2.67, 2.68, 2.68, 2.84, 2.86, 2.88, 2.88], "each_atom's_nearest_in_the_slab_ang": ["Al 2.37, Al 2.37, Al 2.40", "Al 3.91", "Al 2.36, Al 2.38, Al 2.41", "Al 2.36, Al 2.38, Al 2.41", "Al 2.37, Al 2.37, Al 2.40"], "heights_over_the_clean_slab's_highest_atom_but_H_ang": [1.59, 3.39, 1.69, 1.7, 1.59], "largest_move_of_a_slab_atom_but_H_ang": 0.25, "atoms'_Hirshfeld_moments_muB": [0.0, 0.0, 0.0, 0.0, 0.0], "moment_of_the_cell_muB": 0.0, "work_function_eV": 4.63, "binding_within_the_cluster_lifted_off_and_frozen_eV": 13.79, "binding_of_that_frozen_cluster_to_the_slab_eV": 17.4, "distance_to_its_periodic_image_ang": 7.4, "atoms_from_its_middle_ang": ["Pt 1.43 1.42 -0.40", "Pt 0.00 0.06 1.39", "Pt 1.42 -1.46 -0.30", "Pt -1.42 -1.46 -0.29", "Pt -1.43 1.42 -0.40"], "nearest_slab_atoms_ang": ["Al 1.47 -0.09 -2.22", "Al -1.48 -0.09 -2.22", "Al 2.95 2.47 -1.89", "Al -2.95 2.46 -1.90", "Al -2.92 -2.57 -1.77", "Al 2.92 -2.57 -1.78", "Al 0.00 2.53 -1.98", "Al 0.00 -2.67 -1.82"]}, "reacted": {"shape": "three-dimensional", "distances_between_neighbours_ang": [2.79, 2.91, 3.02, 3.03], "each_atom's_nearest_in_the_slab_ang": ["Al 2.46, Al 2.46, Al 2.49, Al 2.57, Al 2.58", "Al 2.38, Al 2.47, Al 2.48, Al 2.49, Al 2.49", "Al 2.43, Al 2.46, Al 2.48, Al 2.50, Al 2.57", "Al 2.42, Al 2.43, Al 2.55, Al 2.55, Al 2.56, Al 2.65", "Al 2.48, Al 2.53, Al 2.53, Al 2.55, Al 2.60, Al 2.67"], "heights_over_the_clean_slab's_highest_atom_but_H_ang": [1.52, 1.39, 0.75, 1.58, -0.37], "slab_bonds_parted": {"Al–Al": 35}, "largest_move_of_a_slab_atom_but_H_ang": 3.7, "atoms'_Hirshfeld_moments_muB": [0.0, 0.0, 0.0, 0.0, 0.0], "moment_of_the_cell_muB": 0.0, "work_function_eV": 4.43, "distance_to_its_periodic_image_ang": 6.0, "atoms_from_its_middle_ang": ["Pt 0.07 -0.51 0.54", "Pt -0.74 2.94 0.42", "Pt -2.42 0.51 -0.22", "Pt 2.94 -0.08 0.61", "Pt 0.15 -2.86 -1.34"], "nearest_slab_atoms_ang": ["Al -0.29 1.31 -1.26", "Al 1.63 -0.64 -1.35", "Al -4.45 -0.68 -0.84", "Al 4.49 0.59 -1.15", "Al 1.12 1.58 1.31", "Al -1.93 -1.90 -0.27", "Al 1.33 3.74 -0.66", "Al 1.74 -4.56 -0.49", "Al -2.83 2.85 -0.94", "Al 1.75 -2.31 0.88", "Al -1.14 5.18 -0.60", "Al -1.34 -2.27 -3.30", "Al 4.52 -1.96 -0.07", "Al 1.66 -2.41 -3.35", "Al -2.60 0.20 -2.76", "Al 0.09 -4.78 -3.10", "Al 3.54 2.50 0.44", "Al -1.73 -4.69 -0.74"]}}, "lone_adatom": {"binding_against_the_free_atom_eV": {"r²SCAN+rVV10": 6.42, "RPBE": 5.63, "PBEsol": 6.73}, "in_r²SCAN+rVV10": {"each_atom's_nearest_in_the_slab_ang": ["Al 2.36, Al 2.36, Al 2.36"], "heights_over_the_clean_slab's_highest_atom_but_H_ang": [1.62], "largest_move_of_a_slab_atom_but_H_ang": 0.15, "atoms'_Hirshfeld_moments_muB": [0.0], "moment_of_the_cell_muB": 0.0, "work_function_eV": 4.19}}, "free_atom's_unpaired_electrons": {"r²SCAN+rVV10": 2.0, "RPBE": 2.0, "PBEsol": 2.0}, "bulk_metal_cohesive_energy_eV": {"r²SCAN+rVV10": 6.11, "RPBE": 4.83, "PBEsol": 6.41}, "clean_slab_in_r²SCAN+rVV10": {"work_function_eV": 4.14}, "other_runs": "Those of the lone adatom, the clean slab and the other references are in this pair's record of two atoms, and each smaller cluster's in its own.", "notes_on_the_results": {"doubts": ["With 4 and 5 Pt a learned potential gave a lower structure that came too near its periodic image, such as an endless chain, so a larger cell may hold a lower and longer shape.", "With 4 and 5 Pt a reacted structure lies lower in r²SCAN+rVV10, so the intact ones that the energies use are only metastable.", "The program questioned the state or energy of the free atom in PBEsol (fractionally_occupied_shell)."]}, "run_times": ["search for a cluster's structures on the learned potential PET-MAD-S v1.6.0 (69 atoms): 1,201 s on 8 vCPUs (AMD EPYC).", "search for a cluster's structures on the learned potential PET-OMat-S v1.0.0 (69 atoms): 827 s on 8 vCPUs (AMD EPYC).", "r²SCAN+rVV10 points of a first look at a cluster (first steps chosen on PET-MAD-S v1.6.0, corrected to them), in the DFT code, 6 runs (69 atoms): 52 to 175 s each on 8 vCPUs (AMD EPYC 9755, Intel Xeon).", "r²SCAN+rVV10 points of a first look at a cluster (first steps chosen on PET-OMat-S v1.0.0, corrected to them), in the DFT code, 12 runs (69 atoms): 43 to 117 s each on 8 vCPUs (AMD EPYC, AMD EPYC 9755, Intel Xeon).", "r²SCAN+rVV10 points that relax a cluster (first steps chosen on PET-MAD-S v1.6.0, corrected to them), in the DFT code (69 atoms): 286 s on 8 vCPUs (Intel Xeon).", "r²SCAN+rVV10 points that relax a cluster (first steps chosen on PET-OMat-S v1.0.0, corrected to them), in the DFT code, 2 runs (69 atoms): 64 to 208 s each on 8 vCPUs (AMD EPYC 9755, Intel Xeon).", "r²SCAN+rVV10 points that relax a cluster, with the search for lower states (first steps chosen on PET-OMat-S v1.0.0, corrected to them), in the DFT code, 4 runs (69 atoms): 475 to 829 s each on 16 vCPUs (AMD EPYC, Intel Xeon, Intel Xeon Platinum 8488C).", "r²SCAN+rVV10 points that relax a cluster, with the search for lower states (first steps chosen on PET-MAD-S v1.6.0, corrected to them), in the DFT code, 2 runs (69 atoms): 312 to 353 s each on 16 vCPUs (Intel Xeon).", "r²SCAN+rVV10 points that relax a cluster, with the search for lower states, in the DFT code (69 atoms): 655 s on 16 vCPUs (Intel Xeon).", "RPBE points that relax a cluster, with the search for lower states (first steps chosen on PET-OMat-S v1.0.0, corrected to them), in the DFT code (69 atoms): 138 s on 16 vCPUs (Intel Xeon).", "PBEsol points that relax a cluster, with the search for lower states (first steps chosen on PET-OMat-S v1.0.0, corrected to them), in the DFT code (69 atoms): 105 s on 16 vCPUs (Intel Xeon).", "r²SCAN+rVV10 single points of a cluster lifted off its slab, with the search for lower states, in the DFT code, 2 runs (5 atoms): 338 to 1,128 s each on 8 vCPUs (AMD EPYC 9755).", "RPBE points that relax a cluster, with the search for lower states (first steps chosen on PET-MAD-S v1.6.0, corrected to them), in the DFT code (69 atoms): 293 s on 16 vCPUs (Intel Xeon).", "PBEsol points that relax a cluster, with the search for lower states (first steps chosen on PET-MAD-S v1.6.0, corrected to them), in the DFT code (69 atoms): 284 s on 16 vCPUs (Intel Xeon)."]}